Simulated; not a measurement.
{"formula": "SrRhAl9", "space_group": "P6_3/mmc", "property": "Bader charges", "method": {"name": "r²SCAN, with Bader's analysis of the density", "program": "our DFT code", "known_error": "In our tests on over 100 crystals, our DFT code's and VASP's mean charges of an element differed by 0.01 e in the median, and by about 0.3 e at most, in perchlorates, where our DFT code's match a calculation with all the electrons."}, "notes": ["Sites are numbered by element in the order of the structure's list, and are given only where an element's atoms differ by 0.05 e or more.", "A Bader charge is not an oxidation state: in a salt it's usually smaller, and in an alloy it also counts how the atoms share the space.", "Our own script averages the atoms' charges, and gives any maximum of the density on a bond between two like atoms of a non-metal or metalloid to those atoms.", "Electrons between the atoms, as in an electride, count as an atom's unless the density has a maximum there."], "structure": {"cell": {"a": 7.553, "c": 8.232}, "sites": [["Sr", "2b", 0, 0, 0.25], ["Rh", "2c", "1/3", "2/3", 0.25], ["Al", "6h", 0.5264, 0.0528, 0.25], ["Al", "12k", 0.2091, 0.4182, 0.0123]], "relaxed_in": "r²SCAN", "starting_structure": "a guess, made by putting other elements into another crystal's structure, and relaxing or resizing it with learned potentials"}, "values": {"mean_charges_e": {"Sr": 1.34, "Rh": -4.85, "Al": 0.39}, "charges_of_unlike_sites_e": {"Al1": 0.55, "Al2": 0.31}, "mean_basin_volumes_Å3": {"Sr": 19.6, "Rh": 36.7, "Al": 16.3}}, "ground_state": {"method": "r²SCAN", "program": "our DFT code", "energy_above_hull_meV_per_atom": 4, "magnetic_order": "none"}, "run_times": {"this_property": ["Our DFT code, r²SCAN single point with Bader charges (22 atoms, 294 k-points): 16 s on 16 vCPUs (AMD EPYC)."]}}